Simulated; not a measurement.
{"formula": "Ta4CP2", "space_group": "P-62m", "property": "plasma frequency and Fermi velocity", "method": {"name": "r²SCAN", "program": "The DFT code and BoltzTraP2 26.3.1", "known_error": "In our tests on 28 metals, its plasma frequencies missed the measured ones by 13% in the median and were mostly too high, most of all in the magnets Fe and FeSn, at 1.7 and 2.6 times the measured."}, "notes": ["BoltzTraP2 interpolated the bands from 1036 irreducible k-points. The sums over the Fermi surface are at 300 K, without spin–orbit coupling. The plasma frequency is Drude's, unscreened. All electrons are taken to have one mean free path λ, which isn't calculated. Correlations that make electrons heavier are left out."], "values": {"plasma_frequency_eV": 3.15, "rms_fermi_velocity_1e5_m_per_s": 3.34, "resistivity_times_mean_free_path_1e-16_ohm_m2": 18.2, "lowest_plasma_frequency_eV": 2.86, "highest_plasma_frequency_eV": 3.64, "resistivity_times_mean_free_path_along_best_axis_1e-16_ohm_m2": 13.1, "resistivity_times_mean_free_path_along_worst_axis_1e-16_ohm_m2": 22.6}, "structure": {"cell": {"a": 10.21, "c": 3.328}, "sites": [["Ta", "3f", 0.1848, 0, 0], ["Ta", "3f", 0.4683, 0, 0], ["Ta", "6k", 0.2085, 0.755, 0.5], ["C", "3g", 0.3286, 0, 0.5], ["P", "1b", 0, 0, 0.5], ["P", "2c", "1/3", "2/3", 0], ["P", "3f", 0.7191, 0, 0]], "relaxed_in": "r²SCAN", "starting_structure": "a guess, made by putting other elements into another crystal's structure, and relaxing or resizing it with learned potentials"}, "ground_state": {"method": "r²SCAN", "program": "dft", "energy_above_hull_meV_per_atom": 72, "magnetic_order": "none"}, "notes_on_the_results": {"notes": ["The plasma frequency is 2.86 eV in the ab plane and 3.64 along c, with a root mean square of 3.15. On their own k-mesh, these sums have 0.48 states per eV and atom at the Fermi level.", "The resistivity times λ is 22.6 × 10⁻¹⁶ Ω m² in the ab plane and 13.1 along c, with a harmonic mean of 18.2."]}, "run_times": {"this_property": ["r²SCAN single point with band energies, 9 runs (21 atoms, 192 k-points): from 28 s (bands at 40 k-points) to 2.4 min (bands at 1,036 k-points) on 16 vCPUs (Intel Xeon), summing to 13 min.", "BoltzTraP2, band interpolation and Boltzmann transport, 5 runs (21 atoms, 9 bands): from 2 s (40 irreducible k-points) to 10 s (1,036 irreducible k-points) on 4 vCPUs (AMD EPYC), summing to 21 s.", "Together these used 3.5 vCPU-hours."]}}